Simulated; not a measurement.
{"series": "Ordered monolayers: R–SO₃H → RSO₃* + ½ H₂; bare Cu(100); 3.94 molecules per nm²", "what_changes": "the tail", "about": "These values are gathered from the members' own records, and the series may have further members that aren't given here. A pair of members is compared in the methods that have both. The methods disagree on it if two put it in opposite orders, each by more than any stated margin, and it's otherwise too close to tell if one is within that margin. Signs are counted likewise. A percentage is null where the mean size is within the margin. Agreement between methods doesn't show that they're right.", "quantities": [{"quantity": "the energy of the equation, per molecule, in eV", "methods_and_checks": ["Plane-wave PAW DFT in VASP 6.6.1, at 0 K with no vibrations. rev-vdW-DF2 relaxed the structures, and r²SCAN+rVV10, optB88-vdW and BEEF-vdW are single points on those. These calculations missed our marks against measured monolayers, as their changes of work function are off by 69 to 87%, mostly too negative, and their energies are unchecked. A second, harder search of 55 random layers found a packing over 0.1 eV lower for 3 of them, by up to 0.3 eV (16%). It moved their changes of work function, which depend strongly on the packing, by about 0.14 eV (12%) on average, and by up to 1.6 eV."], "members": [{"member": "R = butyl", "rev-vdW-DF2": -1.6, "r²SCAN+rVV10": -1.97, "optB88-vdW": -1.86, "BEEF-vdW": -1.28}, {"member": "R = phenyl", "rev-vdW-DF2": -1.65, "r²SCAN+rVV10": -2.03, "optB88-vdW": -1.91, "BEEF-vdW": -1.33}, {"member": "R = dodecyl", "rev-vdW-DF2": -2.25, "r²SCAN+rVV10": -2.61, "optB88-vdW": -2.77, "BEEF-vdW": -1.85}, {"member": "R = octadecyl", "rev-vdW-DF2": -2.76, "r²SCAN+rVV10": -3.12, "optB88-vdW": -3.54, "BEEF-vdW": -2.03}], "agreement": {"margin": 0.1, "all methods": {"on_each_member's_sign": {"agree": 4, "disagree": 0}, "on_each_pair's_order": {"agree": 5, "disagree": 0, "too_close_to_tell": 1}}, "r²SCAN+rVV10 against rev-vdW-DF2": {"on_each_member's_sign": {"agree": 4, "disagree": 0}, "on_each_pair's_order": {"agree": 5, "disagree": 0, "too_close_to_tell": 1}, "mean_difference": -0.367, "mean_absolute_difference_as_percent_of_the_mean_size": 17.8, "mean_absolute_difference_in_changes_between_members_as_percent_of_their_mean_size": 1.7}, "optB88-vdW against rev-vdW-DF2": {"on_each_member's_sign": {"agree": 4, "disagree": 0}, "on_each_pair's_order": {"agree": 5, "disagree": 0, "too_close_to_tell": 1}, "mean_difference": -0.455, "mean_absolute_difference_as_percent_of_the_mean_size": 22.0, "mean_absolute_difference_in_changes_between_members_as_percent_of_their_mean_size": 44.6}, "BEEF-vdW against rev-vdW-DF2": {"on_each_member's_sign": {"agree": 4, "disagree": 0}, "on_each_pair's_order": {"agree": 5, "disagree": 0, "too_close_to_tell": 1}, "mean_difference": 0.442, "mean_absolute_difference_as_percent_of_the_mean_size": 21.4, "mean_absolute_difference_in_changes_between_members_as_percent_of_their_mean_size": 32.1}}}, {"quantity": "the change of work function, in eV", "methods_and_checks": ["Plane-wave PAW DFT in VASP 6.6.1, at 0 K with no vibrations. rev-vdW-DF2 relaxed the structures, and r²SCAN+rVV10, optB88-vdW and BEEF-vdW are single points on those. These calculations missed our marks against measured monolayers, as their changes of work function are off by 69 to 87%, mostly too negative, and their energies are unchecked. A second, harder search of 55 random layers found a packing over 0.1 eV lower for 3 of them, by up to 0.3 eV (16%). It moved their changes of work function, which depend strongly on the packing, by about 0.14 eV (12%) on average, and by up to 1.6 eV."], "members": [{"member": "R = butyl", "rev-vdW-DF2": -2.01, "r²SCAN+rVV10": -2.07, "optB88-vdW": -1.95, "BEEF-vdW": -1.81}, {"member": "R = phenyl", "rev-vdW-DF2": -2.0, "r²SCAN+rVV10": -2.09, "optB88-vdW": -1.96, "BEEF-vdW": -1.82}, {"member": "R = dodecyl", "rev-vdW-DF2": -1.96, "r²SCAN+rVV10": -2.02, "optB88-vdW": -1.88, "BEEF-vdW": -1.77}, {"member": "R = octadecyl", "rev-vdW-DF2": 0.21, "r²SCAN+rVV10": 0.2, "optB88-vdW": 0.21, "BEEF-vdW": 0.39}], "agreement": {"margin": 0.3, "all methods": {"on_each_member's_sign": {"agree": 3, "disagree": 0, "too_close_to_tell": 1}, "on_each_pair's_order": {"agree": 3, "disagree": 0, "too_close_to_tell": 3}}, "r²SCAN+rVV10 against rev-vdW-DF2": {"on_each_member's_sign": {"agree": 3, "disagree": 0, "too_close_to_tell": 1}, "on_each_pair's_order": {"agree": 3, "disagree": 0, "too_close_to_tell": 3}, "mean_difference": -0.055, "mean_absolute_difference_as_percent_of_the_mean_size": 3.6, "mean_absolute_difference_in_changes_between_members_as_percent_of_their_mean_size": 3.6}, "optB88-vdW against rev-vdW-DF2": {"on_each_member's_sign": {"agree": 3, "disagree": 0, "too_close_to_tell": 1}, "on_each_pair's_order": {"agree": 3, "disagree": 0, "too_close_to_tell": 3}, "mean_difference": 0.045, "mean_absolute_difference_as_percent_of_the_mean_size": 2.9, "mean_absolute_difference_in_changes_between_members_as_percent_of_their_mean_size": 3.9}, "BEEF-vdW against rev-vdW-DF2": {"on_each_member's_sign": {"agree": 3, "disagree": 0, "too_close_to_tell": 1}, "on_each_pair's_order": {"agree": 3, "disagree": 0, "too_close_to_tell": 3}, "mean_difference": 0.187, "mean_absolute_difference_as_percent_of_the_mean_size": 12.1, "mean_absolute_difference_in_changes_between_members_as_percent_of_their_mean_size": 1.0}}}]}